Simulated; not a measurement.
{"formula": "Ni12ZnIn3", "space_group": "P4/mmm", "property": "magnetic ground state among collinear orders", "method": {"name": "r²SCAN", "program": "dft", "known_error": "On metals of V to Ni other than oxides and halides in our tests, it told rightly whether a magnet has a net moment or is an antiferromagnet in 82 of 96, made strong magnets' net moments 14% too large on average, and gave moments to 13 of 22 that have no magnetic order. Its competing phases and elements may have used any of our builds. Put on one zero, their energies agreed within 0.13 meV per atom in nine of ten, but about one magnetic run in fifty ended in another state."}, "notes": ["The moments are spins alone, and a site's is that within a sphere whose radius is about 0.4 of its atom's shortest bond.", "A label such as Ni1 counts that element's sites, in the structure's order.", "Moments that are too large can reverse the polarisation's sign, as they do in iron.", "In our tests r²SCAN made most magnetic metals' net moments too large, a few by over half. A weak moment can be several times too large, and even a large one may not be real."], "caution": "Some of these results are doubtful; see the notes after them.", "structure": {"cell": {"a": 3.672, "c": 14.534}, "sites": [["Ni", "1a", 0, 0, 0], ["Ni", "1b", 0, 0, 0.5], ["Ni", "2g", 0, 0, 0.2446], ["Ni", "4i", 0, 0.5, 0.114], ["Ni", "4i", 0, 0.5, 0.3715], ["Zn", "1c", 0.5, 0.5, 0], ["In", "1d", 0.5, 0.5, 0.5], ["In", "2h", 0.5, 0.5, 0.2423]], "relaxed_in": "r²SCAN", "starting_structure": "a guess, made by putting other elements into a known structure and scaling its cell"}, "values": {"magnetic_order": "ferromagnetic", "kind_of_order_is_decided_in_this_method": true, "net_moment_μB_per_formula_unit": 4.27, "magnetisation_T": 0.25, "site_moments_μB": {"Ni1": 0.57, "Ni2": 0.38, "Ni3": 0.36, "Ni4": 0.44, "Ni5": 0.39}, "spin_polarisation_at_fermi_level_percent": -62, "list_of_orders": [{"order": "parallel spins", "energy_meV_per_magnetic_atom": 0}, {"order": "spins opposed in none of the Ni1–Ni1 pairs at 3.67 Å, none of the Ni3–Ni3 pairs at 3.67 Å and half of the Ni4–Ni5 pairs at 3.74 Å (0.4 μB on only 11/12 of the Ni)", "energy_meV_per_magnetic_atom": 6.1}, {"order": "spins opposed in none of the Ni1–Ni1 pairs at 3.67 Å and all of the Ni4–Ni5 pairs at 3.74 Å (0.4 to 0.7 μB on only 5/6 of the Ni)", "energy_meV_per_magnetic_atom": 12.0}]}, "ground_state": {"method": "r²SCAN", "program": "dft", "energy_above_hull_meV_per_atom": 62}, "notes_on_the_results": {"notes": ["By their coarse meshes of k-points, the list's energies can be several meV off.", "The polarisation is averaged over about 0.1 eV, and is negative since it favours the minority spin.", "This is the lowest state found from 35 collinear starts. The list's distances and energies, per Ni, are from rougher runs with fewer k-points, on the structure relaxed from parallel spins. With the full k-points, and relaxed only where that promised a gain, the best other state lies 5.6 meV per Ni higher. The list leaves out further states, from +33 up."]}}